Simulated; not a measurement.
{"material": "Fm-3m ScN(100) on Fd-3m Ag₂MoO₄(110)", "family": "junctions of semiconductors and insulators", "design": {"substrate": "Ag2MoO4", "film": "ScN", "fit": 1}, "method": "One abrupt interface between two stoichiometric slabs in vacuum, at 0 K, with the film strained to the substrate. Indices are on the axes of each space group's standard setting. Each crystal was relaxed beforehand in r²SCAN+rVV10 in VASP. The learned potential PET-MAD ranked its faces and endings, and with D3 chose the arrangement, and but for magnetic metals and some other magnets set the film's thinning and inner displacements and each slab's far face, which DFT holds as they are. r²SCAN+rVV10 in our DFT code (PAW, 480 eV, dipole correction) relaxed up to 6 Å on each side of the interface, and the same atoms of each slab alone, for up to three pairs of endings. The values are those of the pair with the highest work of separation less the cost of its two cuts, which is the potential's less what the bare slabs gain in DFT. Band edges are those of the unstrained bulk crystals in HSE06, plus any spin–orbit shift from r²SCAN in VASP, lined up by the atoms' potentials in each slab's middle, and followed to the interface along any field there.", "check_against_measurements": {"summary": "The valence offsets were compared with published measurements on 103 pairs, whatever face was measured, and the conduction offsets on 40, many of them derived from measured gaps. They were 0.91 and 0.93 eV off (root mean square). Half of the valence offsets were within 0.38 eV, but 19 missed by over 1 eV, and the worst by 3.9 eV. Sorted afterwards, those with a face that is said to be made neutral by a partly filled plane, or with a warning of a field, did no better than predicting no change, and those with a gap of over 6 eV were about 1.2 eV off. The work and the dipole are unchecked. About a fifth of the library was added after this comparison: most of its magnets, ordered alloys and semimetals, every crystal of over 24 atoms, and those with Pr, Nd or a noble gas.", "properties": {"valence offset": {"bar": "missed, with a mean error in a change of 0.92 eV, against a bar of 0.35 and 1.76 for predicting no change", "least_change_taken_as_resolved": "0.95 eV"}, "conduction offset": {"bar": "missed, with a mean error in a change of 0.70 eV, against a bar of 0.35 and 1.42 for predicting no change", "least_change_taken_as_resolved": "0.95 eV"}}}, "known_limit": "Our DFT code often warns that a k-mesh, which is shifted off Γ, lacks the crystal's symmetry. For 107 bulk crystals with that warning, the HSE06 gaps were within 0.1 eV of VASP's. Its effect on the slabs is untested.", "warnings": ["Nothing tests how far the two crystals would react in time, or whether this interface could be grown. Other faces, endings or oxygen contents can give very different values."], "caution": "Some of these results are doubtful; see the notes after them.", "substrate": {"formula": "Ag2MoO4", "space_group": "Fd-3m", "lattice_lengths_A": [9.24, 9.24, 9.24], "face": "(110)", "cells_in_the_ending": 1, "outer_planes_before_relaxing": "AgO₂, Ag₂Mo₂O₄ at 1.6 Å (the cut goes through a plane of Ag₂O₄, and leaves it partly filled, with AgO₂)", "on_the_relaxed_bare_face": "each element's outermost atom lies at a depth of 0.0 Å for O, 0.3 Å for Ag and 1.2 Å for Mo", "hse06_gap_eV": 3.5, "r2scan_rvv10_gap_without_spin_orbit_coupling_eV": 2.34, "spin_orbit_coupling_included": true, "bare_ionisation_energy_eV": 7.0, "bare_electron_affinity_eV": 3.5}, "film": {"formula": "ScN", "space_group": "Fm-3m", "lattice_lengths_A": [4.503, 4.503, 4.503], "face": "(100)", "cells_in_the_ending": 1, "outer_planes_before_relaxing": "ScN, ScN at 2.3 Å", "on_the_relaxed_bare_face": "each element's outermost atom lies at a depth of 0.0 Å for N and 0.0 Å for Sc", "note": "The lattice lengths are the unstrained crystal's, and the bare levels the strained film's.", "hse06_gap_eV": 0.92, "r2scan_rvv10_gap_without_spin_orbit_coupling_eV": 0.32, "spin_orbit_coupling_included": false, "bare_ionisation_energy_eV": 4.18, "bare_electron_affinity_eV": 3.26}, "fit": "6 cells of ScN(100) on 1 of Ag₂MoO₄(110), with [011] along [1-10], in 60.4 Å² and 204 atoms; the film is strained by +2.6% and −3.3% in the plane and +0.3% along its normal", "values": {"valence_offset_eV": 1.38, "conduction_offset_eV": -1.19, "work_of_separation_J_per_m2": 1.68, "shortest_distance_across_A": 2.01, "interface_dipole_eV": -1.43, "alignment": "straddling (type I), with the lower conduction edge in ScN and the higher valence edge in ScN"}, "standard_errors": {}, "definitions": {"valence_offset_eV": "The film's valence edge less the substrate's.", "conduction_offset_eV": "The film's conduction edge less the substrate's.", "work_of_separation_J_per_m2": "The energy to part the interface into two relaxed slabs, with the film still strained.", "shortest_distance_across_A": "The shortest distance between an atom of the substrate and one of the film.", "interface_dipole_eV": "How far joining raises the film's levels against the substrate's, from where a common vacuum level puts them."}, "search": ["the learned potential PET-MAD, with D3's dispersion, relaxed 32 placings, and has a work of separation of 1.75 J/m² for this one", "Ag₂MoO₄ ends, before relaxing and in one cell of its face, in AgO₂, Ag₂Mo₂O₄ at 1.6 Å (the cut goes through a plane of Ag₂O₄, and leaves it partly filled, with AgO₂)", "ScN ends, before relaxing and in one cell of its face, in ScN, ScN at 2.3 Å"], "other_endings": [], "bonding": "shortest distance across 2.01 Å (N–Mo, the film's atom first); contacts within 1.17 times their covalent radii and 0.7 Å of both atoms' shortest: N–Mo 3.3 per nm² at 2.01–2.56 Å, Sc–O 9.9 per nm² at 2.07–2.26 Å, N–Ag 5.0 per nm² at 2.25–2.39 Å", "structure": {"cell_A": [[6.534, 0.0, 0.0], [0.0, 9.24, 0.0], [0.0, 0.0, 53.76]], "symbols": "Ag O O Ag Ag Mo Mo O O O O O O Ag Ag O O Ag Ag Mo Mo O O O O O O Ag Ag O O Ag Ag Mo Mo O O O O O O Ag Ag O O Ag Ag Mo Mo O O O O O O Ag Ag O O Ag Ag Mo Mo O O O O O O Ag Ag O O Ag Ag Mo Mo O O O O O O Ag Sc N Sc N Sc N Sc N Sc N Sc N Sc N Sc N Sc N Sc N Sc N Sc N Sc N Sc N Sc N Sc N Sc N Sc N Sc N Sc N Sc N Sc N Sc N Sc N Sc N Sc N Sc N Sc N Sc N Sc N Sc N Sc N Sc N Sc N Sc N Sc N Sc N Sc N Sc N Sc N Sc N Sc N Sc N Sc N Sc N Sc N Sc N Sc N Sc N Sc N Sc N Sc N Sc N Sc N Sc N Sc N Sc N Sc N Sc N Sc N", "substrate_atoms": 84, "positions_from_the_learned_potential_A": [[0.5, 8.7, 6.95], [3.54, 0.6, 6.63], [6.44, 1.49, 6.66], [4.96, 5.6, 8.14], [1.75, 5.44, 8.06], [3.47, 8.62, 7.81], [6.42, 2.38, 8.16], [1.39, 3.34, 8.3], [2.17, 7.41, 7.34], [5.0, 3.45, 8.2], [5.07, 7.75, 7.85], [6.35, 1.23, 9.54], [3.14, 0.18, 9.35], [3.24, 3.16, 9.75], [0.04, 8.08, 9.81], [0.1, 5.69, 9.98], [3.3, 6.02, 9.95], [1.7, 1.15, 11.23], [4.73, 1.18, 11.31], [0.03, 4.61, 11.38], [3.27, 6.99, 11.41], [4.72, 8.01, 11.46], [5.08, 3.62, 11.31], [1.79, 7.99, 11.45], [1.45, 3.54, 11.39], [3.27, 5.9, 12.82], [0.0, 5.65, 12.82], [0.0, 8.08, 13.0], [3.27, 3.46, 13.0], [3.27, 1.03, 13.18], [0.0, 1.28, 13.18], [4.9, 5.77, 14.63], [1.63, 5.77, 14.63], [3.27, 0.0, 14.63], [0.0, 2.31, 14.63], [1.45, 3.34, 14.63], [1.81, 8.21, 14.63], [5.08, 3.34, 14.63], [4.72, 8.21, 14.63], [0.0, 1.28, 16.09], [3.27, 1.03, 16.09], [3.27, 3.46, 16.27], [0.0, 8.08, 16.27], [0.0, 5.65, 16.45], [3.27, 5.9, 16.45], [1.63, 1.16, 17.9], [4.9, 1.16, 17.9], [0.0, 4.62, 17.9], [3.27, 6.93, 17.9], [4.72, 7.96, 17.9], [5.08, 3.59, 17.9], [1.81, 7.96, 17.9], [1.45, 3.59, 17.9], [3.27, 5.9, 19.36], [0.0, 5.65, 19.36], [0.0, 8.08, 19.53], [3.27, 3.46, 19.53], [3.27, 1.03, 19.71], [0.0, 1.28, 19.71], [4.7, 5.87, 21.12], [1.73, 5.82, 21.4], [3.21, 0.02, 21.18], [0.02, 2.33, 21.14], [1.45, 3.42, 21.17], [1.76, 8.23, 21.11], [5.12, 3.36, 21.04], [4.7, 8.28, 21.29], [6.48, 1.33, 22.58], [3.1, 1.13, 22.55], [3.39, 3.56, 22.45], [6.38, 8.2, 22.98], [6.15, 5.39, 22.8], [2.85, 7.01, 23.33], [5.99, 1.61, 24.72], [2.62, 1.98, 24.63], [6.08, 5.14, 24.54], [2.87, 7.95, 24.82], [4.28, 9.05, 24.8], [4.76, 3.71, 24.78], [1.43, 9.04, 24.76], [0.79, 3.71, 24.86], [0.9, 6.36, 25.02], [4.73, 6.35, 25.02], [2.77, 4.87, 24.67], [2.8, 4.81, 47.11], [1.17, 6.35, 47.13], [1.17, 6.35, 44.93], [2.8, 4.81, 44.95], [2.8, 4.81, 42.71], [1.17, 6.35, 42.71], [1.17, 6.35, 40.45], [2.8, 4.81, 40.45], [2.8, 4.81, 38.19], [1.17, 6.35, 38.19], [1.17, 6.35, 35.93], [2.8, 4.81, 35.93], [2.8, 4.81, 33.67], [1.17, 6.35, 33.67], [1.17, 6.35, 31.46], [2.8, 4.81, 31.48], [2.8, 4.8, 29.23], [1.19, 6.37, 29.26], [1.11, 6.33, 27.07], [2.8, 4.8, 27.11], [2.8, 1.73, 47.11], [1.17, 3.27, 47.13], [1.17, 3.27, 44.93], [2.8, 1.73, 44.95], [2.8, 1.73, 42.71], [1.17, 3.27, 42.71], [1.17, 3.27, 40.45], [2.8, 1.73, 40.45], [2.8, 1.73, 38.19], [1.17, 3.27, 38.19], [1.17, 3.27, 35.93], [2.8, 1.73, 35.93], [2.8, 1.73, 33.67], [1.17, 3.27, 33.67], [1.17, 3.27, 31.44], [2.8, 1.73, 31.45], [2.8, 1.73, 29.17], [1.15, 3.26, 29.22], [1.17, 3.3, 26.93], [2.8, 1.75, 26.97], [2.8, 7.89, 47.11], [1.17, 0.19, 47.13], [1.17, 0.19, 44.93], [2.8, 7.89, 44.95], [2.8, 7.89, 42.71], [1.17, 0.19, 42.71], [1.17, 0.19, 40.45], [2.8, 7.89, 40.45], [2.8, 7.89, 38.19], [1.17, 0.19, 38.19], [1.17, 0.19, 35.93], [2.8, 7.89, 35.93], [2.8, 7.89, 33.67], [1.17, 0.19, 33.67], [1.17, 0.2, 31.45], [2.8, 7.9, 31.45], [2.8, 7.89, 29.27], [1.2, 0.19, 29.2], [1.09, 0.19, 26.95], [2.81, 7.81, 26.82], [6.07, 4.81, 47.11], [4.44, 6.35, 47.13], [4.44, 6.35, 44.93], [6.07, 4.81, 44.95], [6.07, 4.81, 42.71], [4.44, 6.35, 42.71], [4.44, 6.35, 40.45], [6.07, 4.81, 40.45], [6.07, 4.81, 38.19], [4.44, 6.35, 38.19], [4.44, 6.35, 35.93], [6.07, 4.81, 35.93], [6.07, 4.81, 33.67], [4.44, 6.35, 33.67], [4.44, 6.35, 31.46], [6.07, 4.81, 31.47], [6.06, 4.79, 29.24], [4.42, 6.37, 29.26], [4.5, 6.33, 27.07], [6.06, 4.85, 27.09], [6.07, 1.73, 47.11], [4.44, 3.27, 47.13], [4.44, 3.27, 44.93], [6.07, 1.73, 44.95], [6.07, 1.73, 42.71], [4.44, 3.27, 42.71], [4.44, 3.27, 40.45], [6.07, 1.73, 40.45], [6.07, 1.73, 38.19], [4.44, 3.27, 38.19], [4.44, 3.27, 35.93], [6.07, 1.73, 35.93], [6.07, 1.73, 33.67], [4.44, 3.27, 33.67], [4.43, 3.27, 31.44], [6.07, 1.73, 31.45], [6.06, 1.75, 29.21], [4.44, 3.26, 29.22], [4.4, 3.3, 26.89], [6.06, 1.71, 27.01], [6.07, 7.89, 47.11], [4.44, 0.19, 47.13], [4.44, 0.19, 44.93], [6.07, 7.89, 44.95], [6.07, 7.89, 42.71], [4.44, 0.19, 42.71], [4.44, 0.19, 40.45], [6.07, 7.89, 40.45], [6.07, 7.89, 38.19], [4.44, 0.19, 38.19], [4.44, 0.19, 35.93], [6.07, 7.89, 35.93], [6.07, 7.89, 33.67], [4.44, 0.19, 33.67], [4.43, 0.2, 31.45], [6.07, 7.9, 31.48], [6.07, 7.9, 29.25], [4.41, 0.19, 29.2], [4.53, 0.19, 26.97], [6.08, 7.94, 27.16]], "relaxed_positions_A": [[0.5, 8.7, 6.95], [3.54, 0.6, 6.63], [6.44, 1.49, 6.66], [4.96, 5.6, 8.14], [1.75, 5.44, 8.06], [3.47, 8.62, 7.81], [6.42, 2.38, 8.16], [1.39, 3.34, 8.3], [2.17, 7.41, 7.34], [5.0, 3.45, 8.2], [5.07, 7.75, 7.85], [6.35, 1.23, 9.54], [3.14, 0.18, 9.35], [3.24, 3.16, 9.75], [0.04, 8.08, 9.81], [0.1, 5.69, 9.98], [3.3, 6.02, 9.95], [1.7, 1.15, 11.23], [4.73, 1.18, 11.31], [0.03, 4.61, 11.38], [3.27, 6.99, 11.41], [4.72, 8.01, 11.46], [5.08, 3.62, 11.31], [1.79, 7.99, 11.45], [1.45, 3.54, 11.39], [3.27, 5.9, 12.82], [0.0, 5.65, 12.82], [0.0, 8.08, 13.0], [3.27, 3.46, 13.0], [3.27, 1.03, 13.18], [0.0, 1.28, 13.18], [4.9, 5.77, 14.63], [1.63, 5.77, 14.63], [3.27, 0.0, 14.63], [0.0, 2.31, 14.63], [1.45, 3.34, 14.63], [1.81, 8.21, 14.63], [5.08, 3.34, 14.63], [4.72, 8.21, 14.63], [0.0, 1.28, 16.09], [3.27, 1.03, 16.09], [3.27, 3.46, 16.27], [0.0, 8.08, 16.27], [0.0, 5.65, 16.45], [3.27, 5.9, 16.45], [1.63, 1.16, 17.9], [4.9, 1.16, 17.9], [0.0, 4.62, 17.9], [3.27, 6.93, 17.9], [4.72, 7.96, 17.9], [5.08, 3.59, 17.9], [1.81, 7.96, 17.9], [1.45, 3.59, 17.9], [3.27, 5.9, 19.36], [0.0, 5.65, 19.36], [0.0, 8.08, 19.53], [3.27, 3.46, 19.53], [3.27, 1.03, 19.71], [0.0, 1.28, 19.71], [4.68, 5.89, 21.13], [1.68, 5.83, 21.5], [3.2, 0.03, 21.19], [0.02, 2.34, 21.13], [1.45, 3.42, 21.15], [1.76, 8.24, 21.09], [5.11, 3.36, 21.02], [4.71, 8.31, 21.3], [6.46, 1.34, 22.58], [3.07, 1.17, 22.54], [3.4, 3.56, 22.44], [6.27, 8.19, 23.13], [6.14, 5.42, 22.77], [2.83, 6.95, 23.26], [6.03, 1.59, 24.72], [2.68, 1.91, 24.64], [6.08, 5.15, 24.51], [2.85, 7.86, 24.79], [4.22, 9.0, 24.74], [4.78, 3.72, 24.74], [1.46, 8.99, 24.72], [0.78, 3.74, 24.81], [0.88, 6.39, 24.99], [4.7, 6.36, 24.99], [2.77, 4.81, 24.68], [2.8, 4.8, 47.13], [1.16, 6.34, 47.16], [1.17, 6.34, 44.96], [2.79, 4.8, 44.97], [2.8, 4.8, 42.74], [1.16, 6.34, 42.74], [1.16, 6.34, 40.48], [2.8, 4.8, 40.48], [2.8, 4.8, 38.22], [1.16, 6.34, 38.22], [1.16, 6.34, 35.96], [2.8, 4.8, 35.96], [2.8, 4.8, 33.7], [1.16, 6.34, 33.7], [1.16, 6.33, 31.46], [2.8, 4.79, 31.47], [2.8, 4.78, 29.21], [1.18, 6.34, 29.25], [1.11, 6.32, 27.04], [2.79, 4.8, 27.07], [2.8, 1.72, 47.13], [1.16, 3.26, 47.16], [1.17, 3.26, 44.96], [2.79, 1.72, 44.97], [2.8, 1.72, 42.74], [1.16, 3.26, 42.74], [1.16, 3.26, 40.48], [2.8, 1.72, 40.48], [2.8, 1.72, 38.22], [1.16, 3.26, 38.22], [1.16, 3.26, 35.96], [2.8, 1.72, 35.96], [2.8, 1.72, 33.7], [1.16, 3.26, 33.7], [1.17, 3.25, 31.45], [2.8, 1.72, 31.45], [2.79, 1.71, 29.16], [1.15, 3.25, 29.2], [1.16, 3.29, 26.89], [2.79, 1.73, 26.92], [2.8, 7.88, 47.13], [1.16, 0.18, 47.16], [1.17, 0.18, 44.96], [2.79, 7.88, 44.97], [2.8, 7.88, 42.74], [1.16, 0.18, 42.74], [1.16, 0.18, 40.48], [2.8, 7.88, 40.48], [2.8, 7.88, 38.22], [1.16, 0.18, 38.22], [1.16, 0.18, 35.96], [2.8, 7.88, 35.96], [2.8, 7.88, 33.7], [1.16, 0.18, 33.7], [1.16, 0.19, 31.45], [2.8, 7.88, 31.44], [2.8, 7.88, 29.26], [1.19, 0.18, 29.17], [1.09, 0.16, 26.91], [2.81, 7.79, 26.8], [6.06, 4.8, 47.13], [4.43, 6.34, 47.16], [4.43, 6.34, 44.96], [6.06, 4.8, 44.97], [6.06, 4.8, 42.74], [4.43, 6.34, 42.74], [4.43, 6.34, 40.48], [6.06, 4.8, 40.48], [6.06, 4.8, 38.22], [4.43, 6.34, 38.22], [4.43, 6.34, 35.96], [6.06, 4.8, 35.96], [6.06, 4.8, 33.7], [4.43, 6.34, 33.7], [4.43, 6.33, 31.46], [6.06, 4.8, 31.47], [6.06, 4.77, 29.23], [4.42, 6.34, 29.25], [4.49, 6.32, 27.05], [6.06, 4.83, 27.05], [6.06, 1.72, 47.13], [4.43, 3.26, 47.16], [4.43, 3.26, 44.96], [6.06, 1.72, 44.97], [6.06, 1.72, 42.74], [4.43, 3.26, 42.74], [4.43, 3.26, 40.48], [6.06, 1.72, 40.48], [6.06, 1.72, 38.22], [4.43, 3.26, 38.22], [4.43, 3.26, 35.96], [6.06, 1.72, 35.96], [6.06, 1.72, 33.7], [4.43, 3.26, 33.7], [4.42, 3.25, 31.45], [6.06, 1.71, 31.44], [6.06, 1.73, 29.19], [4.44, 3.25, 29.2], [4.42, 3.29, 26.86], [6.06, 1.7, 26.97], [6.06, 7.88, 47.13], [4.43, 0.18, 47.16], [4.43, 0.18, 44.96], [6.06, 7.88, 44.97], [6.06, 7.88, 42.74], [4.43, 0.18, 42.74], [4.43, 0.18, 40.48], [6.06, 7.88, 40.48], [6.06, 7.88, 38.22], [4.43, 0.18, 38.22], [4.43, 0.18, 35.96], [6.06, 7.88, 35.96], [6.06, 7.88, 33.7], [4.43, 0.18, 33.7], [4.43, 0.19, 31.45], [6.06, 7.89, 31.48], [6.07, 7.89, 29.24], [4.4, 0.18, 29.18], [4.51, 0.17, 26.92], [6.07, 7.92, 27.13]], "largest_force_eV_per_A": 0.043}, "notes_on_the_results": {"warnings": ["Ag₂MoO₄'s bare levels, and so the dipole, are those of its partly filled plane, and may be far from a real surface's. So may the line-up, where the crystals hardly bond.", "The joined cell has rearranged, moving an atom of O in Ag₂MoO₄ by 2.6 Å, and another search could end elsewhere.", "Alone, the slab of Ag₂MoO₄ has rearranged, moving an atom of O by 1.2 Å. Its bare levels are that slab's, and the work is measured against it."]}, "run_times": ["structure search with the learned potential PET-MAD and D3 (204 atoms): 666 s on 16 vCPUs (AMD EPYC).", "r²SCAN+rVV10 potentials and edges of a bulk crystal in our DFT code, 2 runs (2 to 14 atoms): 3 to 8 s each on 16 vCPUs (AMD EPYC, Intel Xeon).", "HSE06 band edges of a bulk crystal in our DFT code, 2 runs (2 to 14 atoms): 4 to 13 s each on 16 vCPUs (AMD EPYC).", "r²SCAN+rVV10 relaxation of a slab in our DFT code, 3 runs (84 to 204 atoms): 82 to 1,748 s each on 16 vCPUs (AMD EPYC, Intel Xeon).", "r²SCAN+rVV10 single point of a slab in our DFT code, 3 runs (84 to 204 atoms): 69 to 460 s each on 16 vCPUs (Intel Xeon)."]}